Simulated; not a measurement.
{"property": "local vibrational modes of a defect", "host": "wurtzite AlN", "formula": "AlN", "defect": "Ga on a site of Al paired with an interstitial H", "symbol": "Ga_Al–H_i", "charge": "-1", "space_group_of_the_host": "P6_3mc", "series": ["Local modes of an interstitial H paired with another defect, in wurtzite AlN", "Local modes of Ga_Al–H_i in wurtzite AlN, by charge", "Local modes of Ga_Al–H_i(-1) across hosts"], "method": "Every value is calculated by DFT, and not measured, in the plane-wave PAW program VASP 6.6.1, and is in the meta-GGA r²SCAN unless it's under another method's name. The cell has 72 sites, on the lattice of r²SCAN in our DFT code, with one mean-value k-point, a cutoff of 500 eV and the PAW files Al, Ga_d_GW, H_GW and N_GW_new. Its charge has a uniform background, and its forces no correction for that. Each run began with a rough one in PBEsol, from neutral atoms, whose mismatch in charge can set off a BRMIX warning there. The form and spin that it starts from were the lowest at this charge in HSE06, in a search of many sites, shapes and spins in our DFT code, on an earlier build, in which this charge is stable for some Fermi levels. That leaves out states whose carrier spreads into the host's bands. Such a search misses a lower form in about 4% of cases. r²SCAN relaxed that start, and moved the light atom (H#1) by ±0.02 Å along three axes. The other force constants began as the perfect supercell's in r²SCAN, with guessed springs for new bonds. Those that a local mode needs were then calculated, by further moves along it, until at least 95% of it lay along calculated moves. That analysis is by our own code. To compare methods, the screened hybrid HSE06 and the GGAs PBEsol and RPBE were each set to relax the defect in that cell, and to move it there along the highest of those modes, up to three (only the highest of a degenerate set), allowing for a small change in their shape. All keep that one lattice. Each method's own would change its values. There is no dispersion term, spin–orbit coupling, temperature or zero-point expansion of the lattice.", "lab_check": "For modes of H, r²SCAN passed a check against 43 measured lines, mostly stretches, in Si, Ge, III–V and II–VI compounds and oxides. Taking the anharmonic fundamental where one is given, it was 3.3% off on average and 12% at worst, and its changes between defects in one host were 15% off, with the right sign in all 61 that were over 3%. Ten of those stretches have only a harmonic value, which was 5% too high on average. With the same anharmonic shifts, HSE06 was about 4% off (mostly too high), PBEsol 6% (mostly too low) and RPBE 3%. Over both H and heavier atoms, 45 isotope shifts were 4.6% off. Most of the measured lines were read in abstracts, reviews and tables, and no mode in a gap of the host's bands was among them.", "known_error": "In 95 defects in oxides, nitrides and other crystals with wide gaps, a cell of about twice this size changed local modes by 0.5% on average and 2.6% at most, but for one that relaxed otherwise. A 2×2×2 k-mesh changed those of about 120 defects by 0.2% on average and 3% at most. Harder PAW files at 950 eV changed 115 defects' modes by 0.5% on average and 7% at most. Moving every atom changed three defects' by at most 0.2%. A mode near a band's edge can count as local in one cell and not in another, and one can be missed if it's weakly localised, above all in a gap, or if it lies mostly on a displaced neighbour. Under 1,000 cm⁻¹ HSE06's values, which come from its forces, are now and then rough. ", "definitions": "A local mode here lies outside the perfect crystal's phonon bands (over 1% above their top, or in a gap and 2.5% clear of them), and has at least 30% of its kinetic energy on the light atoms and their neighbours. The defect's other atoms may have modes of their own, which are given apart, and only where they were calculated and lie over 2% above the bands. The point group is that of the atoms within about 3 Å of the defect, to 0.05 Å. Modes that it makes degenerate are given as one, at their mean, since the cell's shape and its k-points can split them, and can lower the point group too. Wavenumbers are harmonic unless they're called anharmonic, and are for each element's commonest isotope. Whether a mode shows in infrared absorption or Raman scattering isn't calculated. A light atom's force constants and own wavenumbers are with every other atom held, along its three principal axes, and aren't lines of a spectrum. Its quartiles are those of the wavenumbers among which its kinetic energy along that axis is shared once all atoms move. Inside the host's bands these are rough, since they rest mostly on the perfect crystal's force constants, and are no sharp lines. A small v is a vacancy.", "structure_in_r²SCAN": {"shape": "One Ga lies on a 4-fold site of Al, with 4 N at 1.94 to 1.96 Å. One H lies between the sites, with 3 Al at 1.75 Å. Those two atoms are 2.60 Å apart.", "point_group": "Cs", "atoms_Å": {"H#1": "0.000 0.000 0.000", "Al#2": "-0.006 -1.650 -0.577", "Al#3": "-1.433 0.827 -0.567", "Al#4": "1.426 0.834 -0.580", "Ga#5": "1.540 -0.889 1.894"}, "largest_force_left_eV/Å": 0.003}, "electrons_in_r²SCAN": {"net_spin_μB": 0, "least_gap_within_one_spin_at_the_k_point_eV": 4.51, "energies_of_other_net_spins_above_it_unrelaxed_eV": {"2 μB": 4.81}}, "top_of_the_host's_phonon_bands_in_r²SCAN": "898 cm⁻¹, from the force constants of a perfect cell of 160 sites. Those lack the long-range field of the longest longitudinal optical waves, which may lie higher, or in a gap. Without that field a gap among the optical bands can also close, and a mode in it then isn't listed.", "local_modes": [{"r²SCAN_wavenumber_cm⁻¹": 1706, "degeneracy": 1, "lies": "90% above the host's phonon bands", "shares_of_its_kinetic_energy": {"H#1": 0.97}, "moves_for_a_longest_of_1": {"H#1": "0.49 0.87 0.02"}, "changes_of_bonds_with_those_moves": {"H#1–Al#2": 0.84, "H#1–Al#4": -0.81}, "direction_of_H#1's_move": "89° from the c axis", "isotopes_in_r²SCAN": [{"change": "D in place of H at H#1", "wavenumber_cm⁻¹": 1226, "shift_cm⁻¹": -479.5, "ratio_of_H's_to_D's": 1.391}], "by_method_cm⁻¹": {"r²SCAN": 1706, "HSE06": 1687, "PBEsol": 1643, "RPBE": 1655}, "methods'_range_as_%_of_their_mean": 3.7}, {"r²SCAN_wavenumber_cm⁻¹": 1700, "degeneracy": 1, "lies": "89% above the host's phonon bands", "shares_of_its_kinetic_energy": {"H#1": 0.97}, "moves_for_a_longest_of_1": {"H#1": "0.87 -0.49 0.00"}, "changes_of_bonds_with_those_moves": {"H#1–Al#2": -0.46, "H#1–Al#3": 0.95, "H#1–Al#4": -0.49}, "direction_of_H#1's_move": "90° from the c axis", "isotopes_in_r²SCAN": [{"change": "D in place of H at H#1", "wavenumber_cm⁻¹": 1222, "shift_cm⁻¹": -477.8, "ratio_of_H's_to_D's": 1.391}], "by_method_cm⁻¹": {"r²SCAN": 1700, "HSE06": 1683, "PBEsol": 1647, "RPBE": 1657}, "methods'_range_as_%_of_their_mean": 3.2}, {"r²SCAN_wavenumber_cm⁻¹": 1384, "degeneracy": 1, "lies": "54% above the host's phonon bands", "shares_of_its_kinetic_energy": {"H#1": 0.95}, "moves_for_a_longest_of_1": {"H#1": "0.00 -0.02 1.00"}, "changes_of_bonds_with_those_moves": {"H#1–Al#2": 0.32, "H#1–Al#3": 0.34, "H#1–Al#4": 0.35}, "direction_of_H#1's_move": "1° from the c axis", "isotopes_in_r²SCAN": [{"change": "D in place of H at H#1", "wavenumber_cm⁻¹": 1012, "shift_cm⁻¹": -372.1, "ratio_of_H's_to_D's": 1.368}], "by_method_cm⁻¹": {"r²SCAN": 1384, "HSE06": 1375, "PBEsol": 1332, "RPBE": 1346}, "methods'_range_as_%_of_their_mean": 3.8}], "light_atoms_in_r²SCAN": [{"atom": "H#1", "neighbours_Å": {"Al#2": 1.748, "Al#3": 1.749, "Al#4": 1.751}, "principal_axes": [{"axis": "-0.48 -0.88 -0.02", "force_constant_eV/Å²": 10.5, "own_wavenumber_cm⁻¹": 1685, "quartiles_cm⁻¹": [1710, 1710, 1710]}, {"axis": "-0.88 0.48 0.00", "force_constant_eV/Å²": 10.5, "own_wavenumber_cm⁻¹": 1679, "quartiles_cm⁻¹": [1700, 1700, 1700]}, {"axis": "0.00 -0.02 1.00", "force_constant_eV/Å²": 6.83, "own_wavenumber_cm⁻¹": 1358, "quartiles_cm⁻¹": [1380, 1380, 1380]}], "harmonic_zero_point_energy_saved_by_D_meV": 85}], "bonds_by_method_Å": {"mean from H#1 to Al#2, Al#3 and Al#4": {"r²SCAN": 1.749, "HSE06": 1.757, "PBEsol": 1.764, "RPBE": 1.761}}, "host_crystal": {"primitive_cell_Å": ["3.1071 0.0000 0.0000", "-1.5536 2.6908 0.0000", "0.0000 0.0000 4.9789"], "supercell_matrices": {"72 sites": [[-3, -1, -1], [3, 1, -1], [0, -3, 1]]}}, "run_times": ["r²SCAN relaxation, force constants and local modes, in VASP, in the small cell (73 atoms): 803 s on 16 vCPUs (AMD EPYC).", "HSE06 relaxation and displacements, in VASP, in the small cell (73 atoms): 941 s on 16 vCPUs (Intel Xeon).", "PBEsol relaxation and displacements, in VASP, in the small cell (73 atoms): 157 s on 16 vCPUs (Intel Xeon).", "RPBE relaxation and displacements, in VASP, in the small cell (73 atoms): 180 s on 16 vCPUs (Intel Xeon).", "r²SCAN single point at another spin, in VASP, in the small cell (73 atoms): 113 s on 16 vCPUs (Intel Xeon)."]}